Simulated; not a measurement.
{"formula": "RbNaReH9", "space_group": "Pnma", "property": "effective masses", "method": {"name": "r²SCAN without spin–orbit coupling or phonons, as the bare bands' conductivity masses, averaged over each edge's carriers at 300 K", "program": "The DFT code and BoltzTraP2 26.3.1"}, "notes": ["A carrier's mass is the harmonic mean over directions.", "The distance to the next band is the least at one k-point, among the states within 0.1 eV of the edge.", "Spin–orbit coupling on its heavy atoms can change the masses markedly.", "Coordinates of k are in the reciprocal axes of the conventional cell.", "The remaining notes are on the crystal's structure and ground state.", "The gap in r²SCAN is typically 20 to 30% too narrow, by our tests.", "With spin–orbit coupling a gap in r²SCAN is usually too narrow, so it needn't be nearer the real one than the gap without."], "caution": "Some of these results are doubtful; see the notes after them.", "structure": {"cell": {"a": 9.413, "b": 5.567, "c": 10.081}, "sites": [["Rb", "4c", 0.021, 0.25, 0.1751], ["Na", "4c", 0.1347, 0.25, 0.5764], ["Re", "4c", 0.279, 0.25, 0.8852], ["H", "4c", 0.1029, 0.25, 0.8654], ["H", "4c", 0.3392, 0.25, 0.042], ["H", "4c", 0.3869, 0.25, 0.755], ["H", "8d", 0.0926, 0.5377, 0.4016], ["H", "8d", 0.2008, 0.0271, 0.9739], ["H", "8d", 0.2315, 0.0373, 0.7734]], "relaxed_in": "r²SCAN", "starting_structure": "a guess, made by putting other elements into another crystal's structure, and relaxing or resizing it with learned potentials"}, "values": {"electron_mass_mₑ": 3.8, "electron_masses_by_direction_mₑ": {"along b": 2.0, "along c": 5.2, "along a": 9.9}, "electron_density_of_states_mass_mₑ": 5.8, "effective_density_of_conduction_states_at_300_K_per_cm3": 3.5e+20, "conduction_bottom_at": "near k = (0.39, 0, 0)", "distance_to_the_next_conduction_band_eV": 0.0, "hole_mass_mₑ": 6.9, "hole_masses_by_direction_mₑ": {"along c": 3.8, "along b": 9.1, "along a": 18}, "hole_density_of_states_mass_mₑ": 10, "effective_density_of_valence_states_at_300_K_per_cm3": 8.1e+20, "valence_top_at": "Γ", "distance_to_the_next_valence_band_eV": 0.0}, "ground_state": {"method": "r²SCAN", "program": "dft", "energy_above_hull_meV_per_atom": 0, "magnetic_order": "none"}, "notes_on_the_results": {"notes": ["Two bands meet at the valence top, to within 5 meV."], "on_the_method": {"known_error": "We have no test on bands as narrow as its electrons' and holes', whose masses depend strongly on the functional, and whose real carriers often hop as small polarons."}}, "run_times": {"this_property": ["r²SCAN single point with band energies, 6 runs (48 atoms, 24 k-points): from 7 s (bands at 6 k-points) to 48 s (bands at 320 k-points) on 16 vCPUs (Intel Xeon), summing to 2.8 min.", "r²SCAN single point with band energies (48 atoms, 24 k-points, bands at 2 k-points): 13 s on 4 vCPUs (Intel Xeon).", "BoltzTraP2, band interpolation and Boltzmann transport (48 atoms, 16 bands, 421 irreducible k-points): 13 s on 4 vCPUs (AMD EPYC).", "Together these used 46 vCPU-minutes."]}}